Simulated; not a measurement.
{"property": "local vibrational modes of a defect", "host": "4H-SiC", "formula": "SiC", "defect": "As on a site of Si paired with Cl on a site of C", "symbol": "As_Si–Cl_C", "charge": "+1", "space_group_of_the_host": "P6_3mc", "series": ["Local modes of Cl on a site of C paired with another defect, in 4H-SiC", "Local modes of As_Si–Cl_C in 4H-SiC, by charge", "Local modes of As_Si–Cl_C(+1) across hosts"], "method": "Every value is calculated by DFT, and not measured, in the plane-wave PAW program VASP 6.6.1, and is in the meta-GGA r²SCAN unless it's under another method's name. The cell has 96 sites, on the lattice of r²SCAN in our DFT code, with one mean-value k-point, a cutoff of 500 eV and the PAW files As_GW, C_GW_new, Cl_GW and Si. Its charge has a uniform background, and its forces no correction for that. Each run began with a rough one in PBEsol, from neutral atoms, whose mismatch in charge can set off a BRMIX warning there. The form and spin that it starts from were the lowest at this charge in HSE06, in a search of many sites, shapes and spins in our DFT code, on an earlier build, in which this charge is stable for some Fermi levels. That leaves out states whose carrier spreads into the host's bands. Such a search misses a lower form in about 4% of cases. r²SCAN relaxed that start, and moved the light atom (Cl#1) by ±0.02 Å along three axes. The other force constants began as the perfect supercell's in r²SCAN, with guessed springs for new bonds. Those that a local mode needs were then calculated, by further moves along it, until at least 95% of it lay along calculated moves. That analysis is by our own code. To compare methods, the screened hybrid HSE06 and the GGAs PBEsol and RPBE were each set to relax the defect in that cell, and to move one light atom there along its stiffest axis. All keep that one lattice. Each method's own would change its values. There is no dispersion term, spin–orbit coupling, temperature or zero-point expansion of the lattice.", "lab_check": "For modes of heavier atoms, r²SCAN passed a check against 45 measured lines in semiconductors, with none in an oxide. It found no mode for one. Its harmonic values of the rest were 2.0% off on average and 9% at worst, and its changes between defects in one host were 8% off, with the right sign in 269 of the 270 that were over 3%. HSE06 was about 2% off, and PBEsol and RPBE 3 to 4% too low. Over both H and heavier atoms, 45 isotope shifts were 4.6% off. Most of the measured lines were read in abstracts, reviews and tables, and no mode in a gap of the host's bands was among them.", "known_error": "In 95 defects in oxides, nitrides and other crystals with wide gaps, a cell of about twice this size changed local modes by 0.5% on average and 2.6% at most, but for one that relaxed otherwise. A 2×2×2 k-mesh changed those of about 120 defects by 0.2% on average and 3% at most. Harder PAW files at 950 eV changed 115 defects' modes by 0.5% on average and 7% at most. Moving every atom changed three defects' by at most 0.2%. A mode near a band's edge can count as local in one cell and not in another, and one can be missed if it's weakly localised, above all in a gap, or if it lies mostly on a displaced neighbour. Under 1,000 cm⁻¹ HSE06's values, which come from its forces, are now and then rough. ", "definitions": "A local mode here lies outside the perfect crystal's phonon bands (over 1% above their top, or in a gap and 2.5% clear of them), and has at least 30% of its kinetic energy on the light atoms and their neighbours. The defect's other atoms may have modes of their own, which are given apart, and only where they were calculated and lie over 2% above the bands. The point group is that of the atoms within about 3 Å of the defect, to 0.05 Å. Modes that it makes degenerate are given as one, at their mean, since the cell's shape and its k-points can split them, and can lower the point group too. Wavenumbers are harmonic unless they're called anharmonic, and are for each element's commonest isotope. Whether a mode shows in infrared absorption or Raman scattering isn't calculated. A light atom's force constants and own wavenumbers are with every other atom held, along its three principal axes, and aren't lines of a spectrum. Its quartiles are those of the wavenumbers among which its kinetic energy along that axis is shared once all atoms move. Inside the host's bands these are rough, since they rest mostly on the perfect crystal's force constants, and are no sharp lines. A small v is a vacancy.", "notes": ["PBEsol has no values, as by our test it relaxed to another structure, or put the unpaired electrons elsewhere.", "RPBE has no values, as by our test it relaxed to another structure, or put the unpaired electrons elsewhere."], "structure_in_r²SCAN": {"shape": "One As lies 0.80 Å from a 4-fold site of Si, with 3 C at 1.92 Å and 3 Si at 2.51 to 2.52 Å. One Cl lies on a 4-fold site of C, with 3 Si at 2.20 to 2.42 Å and 1 As at 2.74 Å. Those two atoms are 2.74 Å apart.", "point_group": "Cs", "atoms_Å": {"Cl#1": "0.000 0.000 0.000", "Si#2": "-1.806 -1.051 0.694", "Si#3": "1.807 -1.048 0.694", "Si#4": "0.003 2.292 0.767", "As#5": "-0.001 0.002 -2.744"}, "largest_force_left_eV/Å": 0.005}, "electrons_in_r²SCAN": {"net_spin_μB": 1, "moments_in_the_atoms'_spheres_μB": {"Si#4": 0.12}, "least_gap_within_one_spin_at_the_k_point_eV": 1.24, "energies_of_other_net_spins_above_it_unrelaxed_eV": {"3 μB": 1.93}}, "top_of_the_host's_phonon_bands_in_r²SCAN": "956 cm⁻¹, from the force constants of a perfect cell of 160 sites. Those lack the long-range field of the longest longitudinal optical waves, which may lie higher, or in a gap. Without that field a gap among the optical bands can also close, and a mode in it then isn't listed.", "local_modes": "In r²SCAN none was found about Cl#1, whose motion is shared among the host's own modes, or only weakly localised.", "light_atoms_in_r²SCAN": [{"atom": "Cl#1", "neighbours_Å": {"Si#2": 2.201, "Si#3": 2.201, "Si#4": 2.417, "As#5": 2.744}, "principal_axes": [{"axis": "-1.00 0.04 -0.08", "force_constant_eV/Å²": 12.2, "own_wavenumber_cm⁻¹": 308, "quartiles_cm⁻¹": [240, 290, 360]}, {"axis": "-0.09 -0.65 0.76", "force_constant_eV/Å²": 11.3, "own_wavenumber_cm⁻¹": 296, "quartiles_cm⁻¹": [240, 290, 310]}, {"axis": "0.02 -0.76 -0.65", "force_constant_eV/Å²": 8.17, "own_wavenumber_cm⁻¹": 252, "quartiles_cm⁻¹": [200, 250, 280]}]}], "own_wavenumber_of_Cl#1_along_its_stiffest_axis": {"by_method_cm⁻¹": {"r²SCAN": 308, "HSE06": 305}, "methods'_range_as_%_of_their_mean": 0.8}, "bonds_by_method_Å": {"mean from Cl#1 to Si#2 and Si#3": {"r²SCAN": 2.201, "HSE06": 2.205}}, "host_crystal": {"primitive_cell_Å": ["3.0779 0.0000 0.0000", "-1.5390 2.6655 0.0000", "0.0000 0.0000 10.0772"], "supercell_matrices": {"96 sites": [[4, 2, 0], [-2, 2, 0], [1, 2, 1]]}}, "run_times": ["r²SCAN relaxation, force constants and local modes, in VASP, in the small cell (96 atoms): 1,617 s on 16 vCPUs (AMD EPYC).", "HSE06 relaxation and displacements, in VASP, in the small cell (96 atoms): 1,929 s on 32 vCPUs (AMD EPYC).", "PBEsol relaxation and displacements, in VASP, in the small cell (96 atoms): 465 s on 16 vCPUs (AMD EPYC).", "RPBE relaxation and displacements, in VASP, in the small cell (96 atoms): 809 s on 16 vCPUs (AMD EPYC).", "r²SCAN single point at another spin, in VASP, in the small cell (96 atoms): 154 s on 16 vCPUs (Intel Xeon)."]}